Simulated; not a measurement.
{"formula": "Ca10(PO4)6Te", "space_group": "P-3", "property": "phonon spectrum", "method": {"name": "harmonic phonons by finite displacements in r²SCAN", "program": "The DFT code for the forces and phonopy 4.13 for the interpolation, with our own scripts for the force constants and sums", "known_error": "In our tests of r²SCAN on insulators without moments, the highest optical frequency at Γ, without any longitudinal shift, was typically 1.3% from the measured one (91 crystals) and the entropy at 298 K 1.2% (62), with nine in ten within about 6 and 4%, but one soft polar mode was 30% too low."}, "notes": ["The force constants are from frozen waves at 4 distinct wavevectors, on a superlattice that is at least 13 Å across.", "The LO–TO splitting is from Born charges and ε∞ found by perturbation theory with r²SCAN.", "The optical frequencies at Γ are without the shift of the longitudinal modes.", "The sums over the modes are given whether or not the crystal survives to each temperature, and leave out anharmonicity and thermal expansion.", "An instability between the calculated wavevectors could be missed, as could a weak one to a uniform strain.", "The Debye temperature is that of a Debye spectrum with the same mean frequency, and can lie far from the usual one, which rests on the sound waves.", "The values leave out spin–orbit coupling.", "The remaining notes are on the crystal's structure and ground state.", "The gap in r²SCAN is typically 20 to 30% too narrow, by our tests.", "With spin–orbit coupling a gap in r²SCAN is usually too narrow, so it needn't be nearer the real one than the gap without."], "caution": "Some of these results are doubtful; see the notes after them.", "values": {"has_imaginary_modes": false, "highest_frequency_cm-1": 1140, "optical_frequencies_at_gamma_cm-1": [60, 60, 78, 78, 86, 86, 91, 95, 112, 112, 122, 136, 137, 137, 138, 140, 140, 145, 145, 147, 147, 162, 162, 162, 165, 165, 172, 172, 175, 190, 190, 197, 197, 199, 199, 199, 206, 211, 212, 215, 215, 223, 233, 235, 238, 238, 242, 242, 254, 254, 260, 260, 260, 265, 266, 266, 274, 274, 283, 287, 287, 287, 296, 296, 310, 321, 427, 432, 432, 436, 436, 442, 442, 443, 446, 446, 450, 474, 553, 553, 556, 566, 566, 567, 569, 569, 576, 583, 583, 587, 590, 590, 598, 598, 605, 607, 941, 943, 943, 945, 945, 946, 999, 999, 1000, 1000, 1003, 1014, 1014, 1021, 1037, 1045, 1045, 1047, 1063, 1063, 1064, 1064, 1075, 1119], "highest_longitudinal_frequency_at_gamma_cm-1": 1140, "frequencies_at_zone_boundary_cm-1": {"L": [42, 80, 83, 83, 90, 92, 98, 107, 108, 109, 113, 118, 122, 123, 131, 134, 135, 137, 138, 144, 148, 149, 150, 153, 156, 156, 158, 166, 168, 172, 174, 178, 182, 187, 188, 191, 198, 201, 207, 209, 213, 214, 218, 226, 229, 233, 234, 240, 240, 246, 248, 248, 249, 258, 259, 263, 263, 264, 271, 276, 278, 284, 289, 290, 292, 295, 300, 305, 320, 431, 432, 435, 435, 439, 441, 444, 448, 450, 452, 458, 458, 554, 554, 557, 562, 565, 566, 572, 578, 583, 584, 584, 585, 589, 594, 597, 598, 605, 607, 941, 941, 945, 945, 947, 947, 997, 998, 1004, 1008, 1011, 1012, 1016, 1022, 1026, 1030, 1033, 1039, 1074, 1077, 1087, 1088, 1109, 1121], "M": [44, 48, 60, 64, 68, 74, 78, 96, 97, 106, 113, 117, 118, 120, 123, 123, 133, 137, 143, 143, 147, 147, 151, 153, 157, 158, 161, 166, 168, 170, 172, 175, 178, 179, 189, 191, 197, 199, 204, 205, 207, 215, 215, 221, 222, 226, 232, 234, 237, 243, 243, 252, 256, 258, 260, 263, 267, 271, 272, 274, 277, 280, 287, 291, 302, 321, 321, 325, 326, 430, 430, 431, 434, 436, 439, 440, 445, 449, 452, 456, 465, 553, 555, 556, 566, 567, 568, 571, 571, 578, 583, 585, 587, 590, 597, 601, 601, 605, 606, 941, 941, 943, 944, 946, 946, 999, 1000, 1006, 1007, 1011, 1011, 1021, 1021, 1037, 1039, 1043, 1063, 1065, 1067, 1067, 1087, 1097, 1115], "A": [63, 63, 80, 82, 82, 95, 95, 96, 96, 109, 109, 110, 128, 132, 132, 133, 141, 141, 146, 146, 148, 154, 154, 162, 166, 166, 167, 167, 168, 168, 170, 175, 185, 193, 193, 193, 193, 200, 200, 205, 212, 218, 218, 219, 220, 229, 230, 230, 240, 240, 242, 250, 250, 257, 257, 259, 264, 264, 268, 272, 276, 276, 279, 295, 295, 302, 302, 306, 345, 432, 432, 432, 432, 442, 442, 446, 446, 448, 448, 456, 460, 555, 555, 561, 561, 565, 568, 568, 579, 582, 582, 589, 590, 590, 590, 594, 594, 605, 612, 943, 943, 943, 946, 946, 947, 998, 998, 1001, 1001, 1005, 1011, 1011, 1021, 1024, 1024, 1047, 1072, 1074, 1074, 1084, 1084, 1086, 1133]}, "dispersion_cm-1": {"(ζ, 0, 0)": {"ζ = 0": [0, 0, 0, 60, 69, 78, 78, 86, 91, 95, 96, 112, 112, 122, 136, 137, 138, 140, 140, 145, 145, "…", 1063, 1064, 1064, 1075, 1103, 1119], "ζ = 1/4*": [31, 35, 51, 64, 69, 70, 80, 86, 90, 99, 102, 113, 116, 127, 129, "…", 1065, 1071, 1075, 1101, 1117], "ζ = 1/2": [44, 48, 60, 64, 68, 74, 78, 96, 97, 106, 113, 117, 118, 120, 123, "…", 1067, 1067, 1087, 1097, 1115]}, "(ζ, ζ, 0)": {"ζ = 0": [0, 0, 0, 60, 69, 78, 78, 86, 91, 95, 96, 112, 112, 122, 136, 137, 138, 140, 140, 145, 145, "…", 1063, 1064, 1064, 1075, 1103, 1119], "ζ = 1/3*": [37, 46, 69, 69, 76, 76, 85, 88, 88, 110, 113, 114, 114, 121, 121, 125, 139, 139, 140, 146, 146, 150, "…", 1065, 1065, 1066, 1066, 1089, 1106, 1106], "ζ = 1/2": [44, 48, 60, 64, 68, 74, 78, 96, 97, 106, 113, 117, 118, 120, 123, "…", 1067, 1067, 1087, 1097, 1115]}, "(0, 0, ζ)": {"ζ = 0": [0, 0, 0, 60, 60, 78, 78, 86, 86, 92, 95, 112, 112, 125, 136, 137, 137, 140, 140, 141, 145, 145, 147, 148, "…", 1063, 1063, 1064, 1064, 1075, 1083, 1140], "ζ = 1/4*": [42, 42, 69, 69, 77, 79, 79, 93, 101, 101, 109, 118, 118, 131, 131, 131, 134, 136, 136, 145, 149, 149, 152, "…", 1068, 1068, 1076, 1077, 1077, 1083, 1136], "ζ = 1/2": [63, 63, 80, 82, 82, 95, 95, 96, 96, 109, 109, 110, 128, 132, 132, 133, 141, 141, 146, 146, 148, 154, 154, 162, "…", 1072, 1074, 1074, 1084, 1084, 1086, 1133]}}, "density_of_states": {"bin_width_cm-1": 100, "percent_of_modes": [7, 24, 23, 3, 10, 13, 2, 0, 0, 6, 12, 1]}, "mean_frequency_cm-1": 433, "mean_frequency_by_element_cm-1": {"Ca": 205, "P": 640, "O": 490, "Te": 109}, "debye_temperature_of_the_mean_frequency_K": 831, "widest_gap_cm-1": 329, "branch_groups": [{"branches": 69, "range_cm-1": [0, 352], "kinetic_energy_percent": {"O": 44, "Ca": 43}}, {"branches": 12, "range_cm-1": [427, 474], "kinetic_energy_percent": {"O": 96}}, {"branches": 18, "range_cm-1": [551, 612], "kinetic_energy_percent": {"O": 77, "P": 21}}, {"branches": 6, "range_cm-1": [941, 947], "kinetic_energy_percent": {"O": 98}}, {"branches": 18, "range_cm-1": [993, 1140], "kinetic_energy_percent": {"O": 58, "P": 42}}], "zero_point_energy_meV_per_atom": 80.6, "vibrational_free_energy_meV_per_atom": {"50 K": 80, "100 K": 79, "200 K": 69, "298 K": 53, "600 K": -30, "1000 K": -193}, "vibrational_entropy_J_per_K_mol_atoms": {"50 K": 1.3, "100 K": 5.0, "200 K": 12.7, "298 K": 19.1, "600 K": 33.1, "1000 K": 44.8}, "isochoric_heat_capacity_J_per_K_mol_atoms": {"50 K": 3.0, "100 K": 8.1, "200 K": 14.1, "298 K": 17.5, "600 K": 22.1, "1000 K": 23.8}, "isochoric_specific_heat_at_298_K_J_per_g_K": 0.653, "mean_on_site_force_constant_N_per_m": {"Ca": 118, "P": 1010, "O": 323, "Te": 109}, "rms_displacement_along_one_axis_at_298_K_Å": null, "rms_displacement_along_one_axis_at_0_K_Å": null, "rms_displacement_by_axis_at_298_K_Å": null}, "structure": {"cell": {"a": 9.58, "c": 6.847}, "sites": [["Ca", "2d", "1/3", "2/3", 0.0098], ["Ca", "2d", "1/3", "2/3", 0.5187], ["Ca", "6g", 0.0176, 0.273, 0.7398], ["P", "6g", 0.0302, 0.4024, 0.2476], ["O", "6g", 0.0735, 0.3096, 0.3977], ["O", "6g", 0.0965, 0.3964, 0.0461], ["O", "6g", 0.1171, 0.5838, 0.3031], ["O", "6g", 0.1548, 0.6706, 0.7523], ["Te", "1a", 0, 0, 0]], "relaxed_in": "r²SCAN", "starting_structure": "a guess, made by putting other elements into another crystal's structure, and relaxing or resizing it with learned potentials"}, "ground_state": {"method": "r²SCAN", "program": "dft", "energy_above_hull_meV_per_atom": 0, "magnetic_order": "none"}, "notes_on_the_results": {"notes": ["No mode is imaginary at the wavevectors that were calculated. Between them the interpolation dips to 10i cm⁻¹ in a few modes, which is probably its own error.", "The zone's boundary is listed only where a wave doubles the cell. The softest mode there has 44% of its kinetic energy on O, 26% on Ca and 25% on Te. O moves furthest.", "The displacements are unsettled and may be far off, and the sums at 50 to 200 K are less sure than the rest, since they rest on the longest waves, which the interpolation makes too soft.", "The dispersion's lines are in the reciprocal axes of the conventional cell, and run from Γ up to the wave that doubles the primitive cell. A point with * is interpolated, which is least sure for the lowest branches, and can make a real mode imaginary. At ζ = 0 the longitudinal modes have their shift for that direction. Here the interpolation may well make the lowest modes too soft. Only the lowest and the highest modes are listed, and … stands for the rest.", "The remaining notes are on the crystal's structure and ground state.", "The ground state's band edges weren't searched for again with spin–orbit coupling, so its gap with that may be too wide."]}, "run_times": {"this_property": ["r²SCAN single point (41 atoms, 24 k-points): 40 s on 4 vCPUs (Intel Xeon).", "r²SCAN single point, 189 runs: from 10 s (41 atoms, 24 k-points) to 50 s (82 atoms, 12 k-points) on 16 vCPUs, summing to 81 min.", "r²SCAN DFPT permittivity and Born charges with their ground state (41 atoms, 24 k-points, further k-points of its own for the field's response): 38 s on 16 vCPUs (AMD EPYC).", "phonopy, phonon spectrum and thermal properties from given force constants (41 atoms): 22 s on 4 vCPUs (AMD EPYC).", "phonopy, phonon density of states from given force constants (41 atoms): 9 s on 4 vCPUs (AMD EPYC).", "phonopy, phonon dispersion from given force constants (41 atoms): 2 s on 4 vCPUs (AMD EPYC).", "Together these used 22 vCPU-hours."]}}